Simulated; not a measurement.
{"formula": "FrNa2BS3", "space_group": "Pmmn", "property": "band gap", "method": {"name": "HSE06, without phonons or spin–orbit coupling, but for the values that name the coupling", "program": "dft", "known_error": "In our tests on 150 semiconductors to which it gave 1 to 4 eV, HSE06 missed the measured gap by 0.3 eV on average, and was up to about 1 eV too narrow in ionic ones."}, "notes": ["The change that spin–orbit coupling makes to the gap is from HSE06 made self-consistent with it.", "Coordinates of k are in the reciprocal axes of the conventional cell.", "The remaining notes are on the crystal's structure and ground state.", "Nearly all the compounds of Fr from which the hull is built are copies of like elements' compounds, so a missing competing phase is likelier than usual."], "structure": {"origin_choice": 2, "cell": {"a": 7.063, "b": 7.301, "c": 6.733}, "sites": [["Fr", "2a", 0.25, 0.25, 0.1187], ["Na", "4e", 0.25, 0.5256, 0.6291], ["B", "2b", 0.25, 0.75, 0.2264], ["S", "2b", 0.25, 0.75, 0.9575], ["S", "4f", 0.5279, 0.25, 0.6314]], "relaxed_in": "r²SCAN+rVV10", "starting_structure": "a guess, made by putting other elements into another crystal's structure, with its cell estimated from like compounds, by learned potentials and a fit to DFT's volumes"}, "values": {"band_gap_eV": 3.45, "gap_type": "indirect", "valence_top_at": "zone-boundary point k = (0, 0, 0.5)", "conduction_bottom_at": "Γ", "least_direct_gap_eV": 3.56, "least_direct_gap_at": "zone-boundary point k = (0, 0, 0.5)", "band_gap_with_spin_orbit_eV": 3.45, "least_direct_gap_with_spin_orbit_eV": 3.56}, "ground_state": {"method": "r²SCAN+rVV10", "program": "dft", "energy_above_hull_meV_per_atom": 0, "band_gap_eV": 2.77, "band_gap_with_spin_orbit_eV": 2.77, "magnetic_order": "none"}, "run_times": {"this_property": ["HSE06 single point with band energies (14 atoms, 36 k-points, bands at 6 k-points): 11 s on 32 vCPUs (Intel Xeon).", "HSE06 single point with band energies (14 atoms, 3×3×3 k-mesh, bands at 1 k-point): 27 s on 16 vCPUs (Intel Xeon).", "HSE06+SOC single point with band energies (14 atoms, 3×3×3 k-mesh, bands at 1 k-point): 6.2 min on 32 vCPUs (Intel Xeon).", "Together these used 3.5 vCPU-hours."]}}